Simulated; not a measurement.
{"formula": "MgZn3(CO3)4", "space_group": "R-3", "property": "lattice thermal conductivity", "of": {"temperature_K": 300}, "method": {"name": "the phonons' Boltzmann equation with three-phonon, four-phonon and isotope scattering, and wave-like tunnelling between branches, on forces from r²SCAN", "program": "The DFT code, phono3py 4.13 and FourPhonon 1.3, with our own scripts for the force constants", "known_error": "In our test of r²SCAN near 300 K on 44 crystals that are bonded in three dimensions, it lay typically 13% above single crystals' measured values and 50% above polycrystals', and one in ten was off by a factor of 2."}, "notes": ["Mg and Zn are ordered here on sites with like surroundings, over which a real sample may mix them at random. The conductivity is the ordered model's. Scattering by disorder is left out, so the disordered alloy's may be several times lower, above all where it mixes unlike masses.", "The conductivity is a mean over directions, for the perfect lattice as it is at 0 K, whether or not that survives to this temperature.", "The force constants were fitted to the forces in 70 randomly displaced supercells, with Born charges found by perturbation theory with r²SCAN.", "The strongest bonds set the cubic forces' share, which says little of a loosely held atom.", "The carriers' medians are weighted by the heat that each mode carries, and that of the free path needn't be the product of the other two. These medians follow whichever modes still carry the heat, so more scattering can raise them.", "Branches are counted from the lowest at each wavevector.", "The phonons' mesh has 441 wavevectors, and a listed mode's share of the heat is that of all its equivalent wavevectors together. The modes nearest Γ also stand for the longer waves that the mesh misses, so their shares, and those of the lowest frequencies, depend on the mesh.", "Tunnelling between branches is in the conductivity, and is left out of the shares of the heat and of the medians.", "An element's sites are numbered in the order in which the structure lists them.", "Wavevectors q are in the reciprocal axes of the conventional cell.", "The remaining notes are on the crystal's structure and ground state.", "The gap in r²SCAN is typically 20 to 30% too narrow, by our tests."], "structure": {"cell": {"a": 4.647, "c": 29.899}, "sites": [["Mg", "3a", 0, 0, 0], ["Zn", "3b", 0, 0, 0.5], ["Zn", "6c", 0, 0, 0.2502], ["C", "6c", 0, 0, 0.125], ["C", "6c", 0, 0, 0.375], ["O", "18f", 0.0003, 0.2767, 0.875], ["O", "18f", 0.0041, 0.7256, 0.6251]], "relaxed_in": "r²SCAN", "starting_structure": "a guess, made by putting other elements into another crystal's structure, and relaxing or resizing it with learned potentials"}, "values": {"conductivity_W_per_m_K": 4.8, "conductivity_by_axis_W_per_m_K": {"a": 4.7, "b": 4.7, "c": 5.0}, "isotopically_pure_conductivity_W_per_m_K": 4.9, "conductivity_in_100_nm_grains_W_per_m_K": 3.7, "conductivity_by_axis_within_one_100_nm_grain_W_per_m_K": {"a": 3.9, "b": 3.9, "c": 3.4}, "frequency_below_which_heat_is_carried_in_100_nm_grains_cm-1": {"50%": 94, "90%": 249}, "percent_of_heat_by_the_lowest_three_branches_in_100_nm_grains": 58, "lattice_thermal_diffusivity_mm2_per_s": 1.8, "isochoric_heat_capacity_MJ_per_m3_K": 2.74, "heat_carriers": {"median_free_path_nm": 20, "median_speed_km_per_s": 3.4, "median_lifetime_ps": 4.7, "percent_of_heat_capacity_that_carries_half_the_heat": 0.91}, "frequency_below_which_heat_is_carried_cm-1": {"50%": 91, "90%": 233}, "percent_of_heat_by_frequency_cm-1": {"0 to 50": 23, "50 to 100": 42, "100 to 150": 17, "150 to 200": 4, "200 to 250": 7, "250 to 300": 4, "over 300": 3}, "percent_of_heat_by_branch": {"1": 20, "2": 20, "3": 26, "4": 7, "5": 5, "6": 2, "7 to 60": 20}, "modes_that_carry_the_most_heat": [{"branch": 3, "at": "q = (0, 0, 1/3)", "equivalent_wavevectors": 2, "frequency_cm-1": 23, "speed_km_per_s": 6.3, "lifetime_ps": 180, "percent_of_heat": 8.5}, {"branch": 3, "at": "q = (1/7, 0, 1/3)", "equivalent_wavevectors": 6, "frequency_cm-1": 91, "speed_km_per_s": 6.5, "lifetime_ps": 5.7, "percent_of_heat": 3.4}, {"branch": 3, "at": "q = (1/7, 0, 0)", "equivalent_wavevectors": 6, "frequency_cm-1": 91, "speed_km_per_s": 6.7, "lifetime_ps": 4.8, "percent_of_heat": 3.3}, {"branch": 2, "at": "q = (0, 1/7, 1/3)", "equivalent_wavevectors": 6, "frequency_cm-1": 50, "speed_km_per_s": 4.0, "lifetime_ps": 13, "percent_of_heat": 2.9}, {"branch": 3, "at": "q = (0, 0, 2/3)", "equivalent_wavevectors": 2, "frequency_cm-1": 46, "speed_km_per_s": 6.1, "lifetime_ps": 49, "percent_of_heat": 2.9}, {"branch": 2, "at": "q = (1/7, 0, 0)", "equivalent_wavevectors": 6, "frequency_cm-1": 51, "speed_km_per_s": 4.2, "lifetime_ps": 9.3, "percent_of_heat": 2.5}, {"branch": 2, "at": "q = (0, 1/7, 2/3)", "equivalent_wavevectors": 6, "frequency_cm-1": 52, "speed_km_per_s": 3.7, "lifetime_ps": 15, "percent_of_heat": 2.3}, {"branch": 1, "at": "q = (0, 1/7, 2/3)", "equivalent_wavevectors": 6, "frequency_cm-1": 50, "speed_km_per_s": 3.5, "lifetime_ps": 13, "percent_of_heat": 1.8}], "heat_capacity_weighted_anharmonic_linewidth_percent_of_frequency": 2.0, "cubic_forces_at_classical_thermal_displacements_percent_of_harmonic": 12, "four_phonon_percent_of_heat_carrying_phonons_scattering": 7, "tunnelling_percent_of_conductivity": 11}, "ground_state": {"method": "r²SCAN", "program": "dft", "energy_above_hull_meV_per_atom": 0, "magnetic_order": "none"}, "notes_on_the_results": {"notes": ["The conductivity would be 7% higher without four-phonon scattering, and 1% higher in the relaxation-time approximation.", "The grains' walls are taken to scatter every phonon. The conductivity in grains includes 0.52 W/(m K) of tunnelling, which was calculated again with the walls' scattering added to the modes' widths. The values by axis within one grain include tunnelling.", "Tunnelling isn't calculated again for the mean values without four-phonon scattering and with one isotope of each element, but is held at 0.52 W/(m K).", "By the fitted force constants, the lowest optical mode at Γ is 107 cm⁻¹, moving the atoms mostly perpendicular to c, with 63% of its kinetic energy on Zn (63% on Zn2) and 29% on O (17% on O1 and 12% on O2); and the lowest mode of the waves that double the cell, at q = (0, 0, 3/2), is 56 cm⁻¹, moving the atoms mostly perpendicular to c, with 55% of its kinetic energy on Zn (29% on Zn1 and 27% on Zn2) and 36% on O (32% on O1). A mode can be low because its atoms are heavy, so these shares needn't show which atom is held most loosely.", "A separate calculation of its harmonic spectrum, by frozen waves, found no imaginary mode at its own wavevectors."]}, "run_times": {"this_property": ["Drawing of randomly displaced supercells: 3 s on 4 vCPUs (AMD EPYC).", "r²SCAN single point, 56 runs: from 6 s (80 atoms, 6 k-points) to 18 s (100 atoms, 6 k-points) on 16 vCPUs, summing to 9.3 min.", "r²SCAN single point, 18 runs: from 11 s (60 atoms, 6 k-points) to 26 s (60 atoms, 2×2×2 k-mesh) on 4 vCPUs (AMD EPYC), summing to 5.0 min.", "r²SCAN DFPT permittivity and Born charges with their ground state (20 atoms, 50 k-points, further k-points of its own for the field's response): 11 s on 16 vCPUs (AMD EPYC).", "phono3py and FourPhonon, phonon Boltzmann transport with three-phonon scattering and randomly sampled four-phonon processes, after a fit of force constants to given forces (20 atoms, 441 three-phonon q-points): 9.4 min on 16 vCPUs (AMD EPYC).", "Together these used 5.4 vCPU-hours."]}}